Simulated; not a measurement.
{"formula": "Ba5AlAt5", "space_group": "C2/m", "property": "relaxed structure and formation energy", "method": {"name": "r²SCAN+rVV10", "program": "our DFT code", "known_error": "On compounds with a large volume per atom in our tests, it missed measured formation enthalpies by 0.06 eV per atom and volumes by 1.7% on average."}, "notes": ["A learned potential took the relaxation's first steps, and DFT finished it. No distortion of lower symmetry was looked for, except any that an order of spins or orbitals brings, so the crystal may be unstable against one.", "The values with spin–orbit coupling rest on a further run, with no atom moved. All the others leave it out. In our tests on six compounds, our DFT code and VASP differed by 0.01 eV per atom on average in the coupling's effect on the formation energy.", "The hull is built from a list of measured and predicted phases of these elements, in the same method. Most of those were relaxed by a learned potential and then loosely by DFT, which in a few left the potential's cell as it was.", "A label such as Ba1 counts that element's sites, in the structure's order.", "The formation energy is relative to bcc Ba, fcc Al and solid At₂ (a calculated form, as the solid has never been made).", "Our list of phases has no other structure of this formula, so none was compared.", "Nearly all the compounds of At from which the hull is built are copies of like elements' compounds, so a missing competing phase is likelier than usual.", "Spin–orbit coupling, left out unless a result names it, is strong in At. In our r²SCAN tests it raised four astatides' formation energies by 0.2 eV per At atom, lowered KAtF₄'s by as much, and narrowed the astatides' gaps by up to 0.9 eV.", "Astatine has no stable isotope, so this crystal is radioactive."], "caution": "Some of these results are doubtful; see the notes after them.", "structure": {"cell": {"a": 16.116, "b": 7.112, "c": 10.21, "beta": 109.22}, "sites": [["Ba", "2a", 0, 0, 0], ["Ba", "4i", 0.3456, 0, 0.1522], ["Ba", "4i", 0.3484, 0, 0.6888], ["Al", "2b", 0, 0.5, 0], ["At", "2d", 0, 0.5, 0.5], ["At", "4i", 0.1629, 0, 0.8165], ["At", "4i", 0.1811, 0, 0.3407]], "relaxed_in": "r²SCAN+rVV10", "before_relaxation": {"source": "a guess, made by putting other elements into another crystal's structure, with its cell estimated from like compounds, by learned potentials and a fit to DFT's volumes", "space_group": "C2/m", "cell": {"a": 16.593, "b": 7.083, "c": 10.213, "beta": 108.68}, "sites": [["Ba", "2a", 0, 0, 0], ["Ba", "4i", 0.3494, 0, 0.1459], ["Ba", "4i", 0.355, 0, 0.6965], ["Al", "2b", 0, 0.5, 0], ["At", "2d", 0, 0.5, 0.5], ["At", "4i", 0.1667, 0, 0.8169], ["At", "4i", 0.1859, 0, 0.3384]]}}, "values": {"formation_energy_eV_per_atom": -1.284, "energy_above_hull_meV_per_atom": 26, "band_gap_eV": 0.0, "states_at_fermi_level_per_eV_per_atom": 0.18, "unenhanced_sommerfeld_coefficient_mJ_per_K2_per_mol_of_atoms": 0.44, "density_g_per_cm3": 5.3, "volume_Å3_per_atom": 50.23, "magnetic_order": "none", "formation_energy_with_spin_orbit_eV_per_atom": -1.185, "band_gap_with_spin_orbit_eV": 0.0, "states_at_fermi_level_with_spin_orbit_per_eV_per_atom": 0.19, "dimensions_of_bonding": 3, "is_polar": false, "nearest_neighbours_Å": {"Ba–Al": 3.31, "Ba–At": 3.58}, "neighbours": {"Ba1": "2 Al at 3.56 Å and 4 At (2 at 3.69 and 2 at 3.73 Å)", "Ba2 and Ba3": "1 Al at 3.31 to 3.34 Å and 5 At at 3.58 to 3.76 Å", "Al": "6 Ba (2 at 3.31, 2 at 3.34 and 2 at 3.56 Å) [octahedron]", "At1": "4 Ba (2 at 3.58 and 2 at 3.60 Å)", "At2": "5 Ba at 3.58 to 3.71 Å", "At3": "5 Ba at 3.59 to 3.76 Å"}, "lowest_mixture_of_other_formulas": [{"formula": "Ba5AlAt4", "space_group": "I4/m", "share_of_atoms": 0.707, "formation_energy_eV_per_atom": -1.17, "structure_is_by_analogy": true}, {"formula": "BaAt2", "space_group": "Pnma", "share_of_atoms": 0.242, "formation_energy_eV_per_atom": -1.819, "structure_is_by_analogy": true}, {"formula": "Ba2Al2At", "space_group": "P6_3/mmc", "share_of_atoms": 0.051, "formation_energy_eV_per_atom": -0.826, "structure_is_by_analogy": true}], "energy_above_that_mixture_meV_per_atom": 26}, "notes_on_the_results": {"notes": ["The states at the Fermi level are averaged over about 0.1 eV. Its bands overlap so little that this average may be what gives it most of them, so they and the Sommerfeld coefficient are only rough.", "The relaxed crystal is itself among the listed phases, one built by analogy with a form of Ba₅AlI₅.", "No moments survive from a start with parallel spins.", "It has no gap, as the valence and conduction bands overlap, by at least 0.06 eV.", "With spin–orbit coupling it has no gap, as the valence and conduction bands overlap by at least 0.08 eV. Without it there is none, as they overlap by at least 0.06 eV. The two overlaps come from different k-points, so a change in them needn't all be the coupling's.", "Its bands, in r²SCAN+rVV10, touch or overlap only slightly, and that functional can close a real gap."]}, "run_times": {"relaxation_and_ground_state": ["The learned potential PET-MAD, first guess at the structure, which DFT may not use (11 atoms): 13 s on 4 vCPUs (AMD EPYC).", "Our DFT code, r²SCAN+rVV10 single point (11 atoms, 24 k-points, spin-polarised): 49 s on 4 vCPUs (AMD EPYC).", "Our DFT code, r²SCAN+rVV10 single point, 2 runs (11 atoms, 60 k-points, light settings): 26 s and 86 s (spin-polarised) on 16 vCPUs (Intel Xeon).", "Our DFT code, r²SCAN+rVV10 relaxation, unconverged (11 atoms, 36 k-points, 30 steps): 7.3 min on 16 vCPUs (Intel Xeon).", "Our DFT code, r²SCAN+rVV10 relaxation, 3 runs (11 atoms, 2 steps): from 26 s (72 k-points) to 1.8 min (200 k-points) on 16 vCPUs, summing to 2.8 min.", "Our DFT code, r²SCAN+rVV10 single point with band energies, 3 runs (11 atoms, 100 k-points): from 42 s (bands at 26 k-points) to 1.7 min (bands at 141 k-points) on 16 vCPUs (Intel Xeon), summing to 3.5 min.", "Our DFT code, r²SCAN+rVV10 single point with density of states (11 atoms, 36 k-points, 288-point k-mesh for the density of states): 39 s on 16 vCPUs (Intel Xeon).", "Our DFT code, r²SCAN+rVV10+SOC single point with density of states (11 atoms, 36 k-points, 288-point k-mesh for the density of states): 8.9 min on 16 vCPUs (Intel Xeon).", "Our DFT code, r²SCAN+rVV10+SOC single point with band energies (11 atoms, 36 k-points, bands at 13 k-points): 90 s on 16 vCPUs (AMD EPYC).", "Together these used 7.1 vCPU-hours."]}}